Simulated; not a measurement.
{"subject": "Segregation of Zr to the Σ3 (110) twist boundary of Mo (bcc)", "series": ["Guests at the Σ3 (110) twist boundary of Mo (bcc), in which the guest changes", "Zr at the grain boundaries of Mo (bcc), in which the boundary changes", "Zr at the Σ3 (110) twist boundary of bcc metals, in which the host changes"], "method": "Plane-wave PAW r²SCAN, at a cutoff of 450 eV, with no spin–orbit coupling, zero-point energy or entropy. The periodic cell has 156 sites and one guest for every 0.84 nm² of the boundary, 9.5 Å from its images. Its size is fixed, and its second boundary, whose atoms are held, is 15.6 Å away. The learned potential PET-MAD proposed forms at the boundary from 27 starts. r²SCAN relaxed 7 of those forms, mostly the likeliest to be lowest. The perfect crystal, in a cell of 128 sites, was searched likewise. The starts had the guest both on sites and in holes, and an atom that it replaces goes to the perfect crystal. The boundary has more symmetry than the whole cell, so some of the forms that were relaxed may be near copies. Only the lowest of any that match is listed. A guest beside a vacancy wasn't tried, and a large one may lie lower there. Relaxations ran to 0.015 eV/Å, looser than the program's default, on 4 k-points with a Gaussian smearing of 0.25 eV. Each energy is a single point on 23 k-points, at a smearing of 0.15 eV, with a search for lower electronic states, extrapolated to no smearing. In those the program solves a few k-points and interpolates to the rest, which isn't its default, and the search's trials take a coarser mesh. The other cells' meshes are about as dense. The other methods are such single points on r²SCAN's lowest structures, scaled to their own volume of Mo: PBEsol (300 eV, lengths × 0.9932) and RPBE (300 eV, lengths × 1.008). Neighbours are an element's atoms up to 1.25 times as far as its nearest. A segregation energy is a form's energy less that of the guest's lowest form in the perfect crystal, so a negative one means that the boundary binds it. Whether the guest would dissolve or precipitate isn't tested.", "known_errors": "In our tests on 14 cases in metals, twice the area moved the lowest segregation energy by 0.04 eV on average (6% of the mean size, and at most 0.20 eV), and the change in the work of separation by 0.05 eV on average (5% of the mean size, and at most 0.39 eV). Harder searches on other potentials found a form over 0.05 eV lower, in the bulk or at the boundary, in none of 40 random cases, and on the faces in 1 of 40.", "lab_check": "This sort missed its lab check, of segregation energies in metals. Differences between guests' enthalpies in one metal were off by 0.43 eV, or 139% of their measured size. The median of three of our higher-energy boundaries stood for a polycrystal. Ours is the lowest site's energy at 0 K, while a measurement is made hot, and averages over many sites.", "clean_boundary": {"method": "r²SCAN", "crystal": "bcc", "sigma": 3, "disorientation_deg": 60.0, "energy_J_m2": 0.673, "excess_volume_A": 0.07, "work_of_separation_J_m2": 5.39, "roomiest_hole_radius_A": 1.93, "roomiest_hole_radius_in_the_bulk_A": 1.76, "repeat_in_coincidence_cells": 1, "found_by": "A search of 2,604 trials on interatomic potentials, ranked by the learned PET-MAD, varied the grains' slide, the boundary's number of atoms and its repeat, at the crystal's composition. r²SCAN relaxed the lowest candidates, and this is the lowest of those that ended soundly, or the simplest that ties with it."}, "in_the_perfect_crystal": [{"form": "in place of Mo", "r²SCAN": {"site_without_the_guest": {"neighbours": "14 Mo at a mean 2.91 Å", "Voronoi_volume_A3": 15.6}, "guest_to_neighbours_A": {"Mo": [2.78, 2.78, 2.78, 2.78, 2.78, 2.78, 2.78, 2.78, 3.17, 3.17, 3.17, 3.17, 3.17, 3.17]}, "guest_Voronoi_volume_A3": 16.4, "largest_move_of_the_host_A": 0.05, "guest_Bader_charge_e": 1.2}}], "at_the_boundary": [{"form": "in place of Mo, 1.1 Å from the plane (the roomiest site)", "r²SCAN": {"site_without_the_guest": {"neighbours": "14 Mo at a mean 2.93 Å", "Voronoi_volume_A3": 16.1}, "guest_to_neighbours_A": {"Mo": [2.79, 2.79, 2.8, 2.81, 2.81, 2.82, 2.83, 2.84, 3.15, 3.17, 3.17, 3.19, 3.21, 3.23]}, "guest_Voronoi_volume_A3": 17.0, "largest_move_of_the_host_A": 0.07, "guest_Bader_charge_e": 1.21, "segregation_energy_eV": 0.02}}, {"form": "in place of Mo, 1.2 Å from the plane", "r²SCAN": {"site_without_the_guest": {"neighbours": "13 Mo at a mean 2.89 Å", "Voronoi_volume_A3": 15.8}, "guest_to_neighbours_A": {"Mo": [2.74, 2.76, 2.77, 2.78, 2.82, 2.82, 2.83, 2.88, 3.11, 3.12, 3.16, 3.2, 3.21]}, "guest_Voronoi_volume_A3": 16.9, "largest_move_of_the_host_A": 0.12, "guest_Bader_charge_e": 1.19, "segregation_energy_eV": 0.07}}, {"form": "in place of Mo, 3.4 Å from the plane (the tightest site)", "r²SCAN": {"site_without_the_guest": {"neighbours": "14 Mo at a mean 2.90 Å", "Voronoi_volume_A3": 15.5}, "guest_to_neighbours_A": {"Mo": [2.77, 2.77, 2.77, 2.78, 2.78, 2.78, 2.78, 2.78, 3.13, 3.14, 3.16, 3.16, 3.16, 3.16]}, "guest_Voronoi_volume_A3": 16.3, "largest_move_of_the_host_A": 0.07, "guest_Bader_charge_e": 1.21, "segregation_energy_eV": 0.15}}], "lowest_form": {"segregation_energy_eV": {"r²SCAN": 0.02, "PBEsol": 0.04, "RPBE": 0.03}, "agreement": "In r²SCAN, PBEsol and RPBE the value is within 0.05 eV of zero."}, "cohesion": {"method": "The cell is parted at the weakest cut that was found for the clean boundary (others may be as weak) by 13 Å of vacuum, with a dipole correction, and relaxed. The change in the work of separation is the guest's energy on the faces less that in its lowest form at the boundary (Rice and Wang's measure), so a positive one strengthens it and a negative one embrittles it. This is ideal brittle parting, with no plasticity, and it matters only as far as the guest gathers there. r²SCAN relaxed 1 of the potential's forms on the faces.", "lab_check": "This sort passed its lab check, of the sign of a guest's effect on cohesion in metals. Most of those measurements are loose, and the size of the change is unchecked.", "with_the_guest_in_its_lowest_form_on_or_just_under_either_face": {"form": "in place of Mo, 0.4 Å beyond the outermost plane of a face", "r²SCAN": {"site_without_the_guest": {"neighbours": "10 Mo at a mean 2.87 Å"}, "guest_off_that_site_A": 0.38, "guest_to_neighbours_A": {"Mo": [2.83, 2.83, 2.84, 2.84, 2.96, 2.96, 3.18, 3.18, 3.31, 3.31]}, "largest_move_of_the_host_A": 0.09, "guest_Bader_charge_e": 1.08, "change_in_work_function_eV": -0.11, "segregation_energy_eV": -1.04}, "change_in_work_of_separation_eV_per_guest": {"r²SCAN": -1.05, "PBEsol": -1.04, "RPBE": -0.93}, "at_this_coverage": {"r²SCAN": {"J_m2": -0.2, "percent_of_the_clean_work": -3.7}}, "agreement": "The methods agree on the sign. In r²SCAN, PBEsol and RPBE it lowers the work of separation of the boundary. They span 0.12 eV, or 11% of the largest."}, "with_the_guest_left_where_that_cut_finds_it": "the same form"}, "structure": {"about": "The lowest form at the boundary, relaxed in r²SCAN, in Å, from the guest outwards. The boundary is normal to z.", "cell": [[7.718, 5.457, 0.0], [-7.718, 5.457, 0.0], [-1.294, -1.03, 29.101]], "atoms": "Zr 0.00 0.00 0.00; Mo -2.63 -0.93 -0.09; Mo 0.00 -2.79 -0.02; Mo 0.00 2.80 -0.03; Mo 1.30 0.88 2.32; Mo 2.63 0.98 -0.09; Mo 1.31 -0.90 -2.33; Mo -1.30 0.94 -2.33; Mo -1.30 -0.99 2.33; Mo 2.59 -1.79 -0.09; Mo -2.58 1.84 -0.09; Mo -1.29 1.77 2.30; Mo -1.29 -1.80 -2.30; Mo 1.29 1.84 -2.30; Mo 1.28 -1.88 2.29; Mo 1.28 3.60 2.28; Mo 3.87 -0.04 2.22; Mo -3.87 -0.03 2.22; Mo 1.28 -3.63 -2.29; Mo -3.86 0.02 -2.31; Mo 3.86 0.02 -2.31; Mo 0.00 -0.05 4.50; Mo -1.28 3.67 -2.29; Mo 0.00 0.02 -4.52; Mo -1.28 -3.71 2.28; Mo -1.28 4.49 2.29; Mo -3.86 2.69 2.22; Mo 5.13 -0.90 -0.09; Mo -5.13 0.95 -0.09; Mo 0.00 2.68 4.50; Mo -3.86 -2.76 2.22; Mo 3.86 -2.71 -2.30; Mo -2.58 0.87 4.49; Mo 2.58 -0.97 4.49; Mo 0.00 -2.71 -4.52; Mo 3.86 2.75 -2.32; Mo 1.29 4.57 -2.30; Mo -2.57 -0.90 -4.53; Mo 0.01 -2.79 4.50; Mo 0.01 2.75 -4.52; Mo 2.57 0.94 -4.53; Mo -5.13 -1.76 -0.09; Mo 5.13 1.81 -0.09; Mo 0.00 -5.45 -0.02; Mo 2.57 1.77 4.47; Mo -2.57 -1.86 4.47; Mo 2.57 -1.80 -4.51; Mo -2.57 1.84 -4.52; Mo -2.58 3.60 4.49; Mo 2.57 3.66 -4.53; Mo 5.14 0.86 4.48; Mo 1.29 0.86 6.70; Mo -6.44 0.86 2.28; Mo 6.43 0.92 -2.30; Mo -5.14 -0.96 4.48; Mo -1.29 -0.96 6.70; Mo 5.15 -0.90 -4.52; Mo -5.14 0.93 -4.52; Mo 1.28 -0.89 -6.75; Mo -1.28 0.93 -6.75; Mo -5.14 1.76 4.49; Mo -1.29 1.77 6.71; Mo 1.29 -1.87 6.71; Mo 5.15 1.83 -4.53; Mo -1.28 -1.80 -6.75; Mo 1.29 1.84 -6.75; Mo 1.29 3.59 6.70; Mo 3.86 -0.05 6.70; Mo -3.86 -0.05 6.70; Mo -1.29 -3.69 6.70; Mo 1.29 -3.62 -6.75; Mo -3.86 0.02 -6.75; Mo 3.86 0.02 -6.75; Mo -1.28 3.65 -6.75; Mo -1.29 4.50 6.71; Mo -3.86 2.68 6.70; Mo -3.86 -2.78 6.70; Mo -3.86 2.75 -6.75; Mo 3.86 2.75 -6.75; Mo 1.29 4.57 -6.75; Mo -7.72 -0.05 4.49; Mo 0.00 -0.05 8.93; Mo 7.72 0.02 -4.52; Mo 0.00 0.02 -8.98; Mo 0.00 2.68 8.93; Mo -6.43 0.86 6.71; Mo -2.58 0.86 8.93; Mo 2.57 -0.96 8.94; Mo 0.00 -2.77 8.93; Mo 6.44 0.93 -6.75; Mo -2.57 -0.89 -8.98; Mo 0.00 -2.71 -8.98; Mo 2.57 0.93 -8.98; Mo 0.00 2.75 -8.98; Mo 2.57 1.77 8.94; Mo -2.58 -1.87 8.93; Mo 2.57 -1.80 -8.98; Mo -2.57 1.83 -8.98; Mo -2.58 3.59 8.93; Mo 2.57 3.66 -8.98; Mo 5.14 0.86 8.93; Mo -5.15 -0.96 8.94; Mo -5.14 0.93 -8.98; Mo 5.15 -0.89 -8.98; Mo -5.15 1.77 8.94; Mo 5.15 1.83 -8.98; Mo 0.00 5.47 -8.98; Mo -1.29 -0.96 11.14; Mo 1.29 0.86 11.15; Mo 1.29 -0.90 -11.20; Mo -1.28 0.93 -11.20; Mo -1.29 1.77 11.14; Mo 1.29 -1.87 11.15; Mo -1.28 -1.80 -11.20; Mo 1.29 1.83 -11.20; Mo 1.29 3.59 11.15; Mo 3.85 -0.04 11.15; Mo -3.86 -0.05 11.15; Mo -1.29 -3.68 11.14; Mo -7.72 -0.05 8.93; Mo -3.85 0.02 -11.19; Mo 3.86 0.01 -11.19; Mo 1.29 -3.62 -11.20; Mo -1.28 3.66 -11.20; Mo -1.29 4.50 11.14; Mo 3.85 -2.77 11.15; Mo -3.86 -2.77 11.15; Mo -3.85 2.74 -11.19; Mo 3.86 2.74 -11.19; Mo 1.29 4.56 -11.20; Mo -6.43 0.86 11.15; Mo 6.44 0.93 -11.20; Mo -0.01 -0.03 13.34; Mo 0.00 0.03 -13.46; Mo -0.01 2.70 13.34; Mo -2.57 0.86 13.35; Mo -0.01 -2.76 13.34; Mo -2.58 -0.91 -13.39; Mo 2.59 0.94 -13.40; Mo 2.57 -0.97 13.41; Mo -2.57 -1.87 13.35; Mo 0.00 -2.70 -13.46; Mo 0.00 2.76 -13.46; Mo -2.58 1.82 -13.39; Mo 2.59 -1.79 -13.40; Mo 2.57 1.76 13.41; Mo -2.57 3.59 13.35; Mo 2.59 3.67 -13.40; Mo 5.15 0.86 13.35; Mo 5.14 -0.91 -13.39; Mo -5.13 0.94 -13.40; Mo -5.15 -0.97 13.41; Mo -0.01 -5.49 13.34; Mo 5.14 1.82 -13.39; Mo -5.15 1.76 13.41; Mo 0.00 5.49 -13.46"}, "run_times": ["relaxations with the learned potential PET-MAD, which propose the guest's sites, 3 runs (128 to 156 atoms): 69 to 114 s each on 16 vCPUs (AMD EPYC, Intel Xeon).", "r²SCAN relaxation, 13 runs (128 to 156 atoms): 177 to 1,796 s each on 8 vCPUs (AMD EPYC, Intel Xeon).", "r²SCAN single point, with a search for lower electronic states, in the DFT code, 3 runs (128 to 156 atoms): 340 to 2,015 s each on 16 vCPUs (AMD EPYC).", "PBEsol stresses of the perfect crystal, for its lattice, in the DFT code (1 atoms): 5 s on 16 vCPUs (AMD EPYC).", "PBEsol single point, with a search for lower electronic states, in the DFT code, 2 runs (128 atoms): 144 to 227 s each on 16 vCPUs (AMD EPYC).", "RPBE stresses of the perfect crystal, for its lattice, in the DFT code (1 atoms): 4 s on 16 vCPUs (AMD EPYC).", "RPBE single point, with a search for lower electronic states, in the DFT code, 2 runs (128 atoms): 100 to 154 s each on 16 vCPUs (AMD EPYC, Intel Xeon).", "r²SCAN single point, with a search for lower electronic states, in the DFT code, 8 runs (156 atoms): 57 to 105 s each on one H100.", "PBEsol single point, with a search for lower electronic states, in the DFT code, 2 runs (156 atoms): 24 to 41 s each on one H100.", "PBEsol single point, with a search for lower electronic states, in the DFT code, 2 runs (156 atoms): 25 to 29 s each on one H200.", "RPBE single point, with a search for lower electronic states, in the DFT code, 2 runs (156 atoms): 31 to 41 s each on one H100.", "RPBE single point, with a search for lower electronic states, in the DFT code, 2 runs (156 atoms): 22 to 30 s each on one H200.", "r²SCAN relaxation (156 atoms): 14 s on one H200.", "r²SCAN relaxation, 2 runs (156 atoms): 18 to 20 s each on one H100.", "r²SCAN single point, with a search for lower electronic states, in the DFT code (156 atoms): 82 s on one H200."]}